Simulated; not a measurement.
{"series": "Pairs of As on a site of B with a defect on a site of B in zinc-blende BAs, at the charge -1", "what_changes": "the partner", "about": "These values are gathered from the members' own records, and the series may have further members that aren't given here. A pair of members is compared in the methods that have both. The methods disagree on it if two put it in opposite orders, each by more than any stated margin, and it's otherwise too close to tell if one is within that margin. Signs are counted likewise. A percentage is null where the mean size is within the margin. Agreement between methods doesn't show that they're right.", "quantities": [{"quantity": "the relaxation volume with the Fermi level tied to the valence band's edge, in Å³", "methods_and_checks": ["Plane-wave PAW DFT, from supercells' stresses, with each method on its own lattice. Against measurements, and as a share of their mean size, HSE06 missed the volumes of 12 dopants in Si, Ge, GaAs and diamond by 20% on average, the pressure shifts of 16 levels in Si, Ge, GaAs and InP by 19%, and the traceless dipoles of 6 defects in Si and diamond by 26%, with every clear sign right. Most of those levels' shifts are largely the band's own. No other host was checked, and so no oxide or nitride."], "members": [{"member": "Be on a site of B", "HSE06": 22.9, "DD-r²SCAN": 23.2, "r²SCAN": 23.3}, {"member": "Si on a site of B", "HSE06": 30.1, "DD-r²SCAN": 30.4, "r²SCAN": 30.6}, {"member": "a vacancy of B", "HSE06": 12.3, "DD-r²SCAN": 12.7, "r²SCAN": 12.9}], "agreement": {"margin": 0.7, "all methods": {"on_each_member's_sign": {"agree": 3, "disagree": 0}, "on_each_pair's_order": {"agree": 3, "disagree": 0}}, "DD-r²SCAN against HSE06": {"on_each_member's_sign": {"agree": 3, "disagree": 0}, "on_each_pair's_order": {"agree": 3, "disagree": 0}, "mean_difference": 0.333, "mean_absolute_difference_as_percent_of_the_mean_size": 1.5, "mean_absolute_difference_in_changes_between_members_as_percent_of_their_mean_size": 0.6}, "r²SCAN against HSE06": {"on_each_member's_sign": {"agree": 3, "disagree": 0}, "on_each_pair's_order": {"agree": 3, "disagree": 0}, "mean_difference": 0.5, "mean_absolute_difference_as_percent_of_the_mean_size": 2.3, "mean_absolute_difference_in_changes_between_members_as_percent_of_their_mean_size": 1.1}}}]}